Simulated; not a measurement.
{"formula": "Y4IrSn3", "space_group": "Pmm2", "property": "Bader charges", "method": {"name": "r²SCAN, with Bader's analysis of the density", "program": "our DFT code", "known_error": "In our tests on over 100 crystals, our DFT code's and VASP's mean charges of an element differed by 0.01 e in the median, and by about 0.3 e at most, in perchlorates, where our DFT code's match a calculation with all the electrons."}, "notes": ["Sites are numbered by element in the order of the structure's list, and are given only where an element's atoms differ by 0.05 e or more.", "A Bader charge is not an oxidation state: in a salt it's usually smaller, and in an alloy it also counts how the atoms share the space.", "Our own script averages the atoms' charges, and gives any maximum of the density on a bond between two like atoms of a non-metal or metalloid to those atoms.", "Electrons between the atoms, as in an electride, count as an atom's unless the density has a maximum there.", "The values leave out spin–orbit coupling."], "values": {"mean_charges_e": {"Y": 1.59, "Ir": -2.22, "Sn": -1.38}, "charges_of_unlike_sites_e": {"Y1": 1.58, "Y2": 1.59, "Y3": 1.54, "Y4": 1.66, "Sn1": -1.39, "Sn2": -1.3, "Sn3": -1.46}, "mean_basin_volumes_Å3": {"Y": 17.4, "Ir": 34.2, "Sn": 35.0}}, "structure": {"cell": {"a": 4.352, "b": 4.297, "c": 11.166}, "sites": [["Y", "1a", 0, 0, 0], ["Y", "1b", 0, 0.5, 0.4544], ["Y", "1c", 0.5, 0, 0.6963], ["Y", "1d", 0.5, 0.5, 0.2026], ["Ir", "1a", 0, 0, 0.2551], ["Sn", "1b", 0, 0.5, 0.742], ["Sn", "1c", 0.5, 0, 0.4165], ["Sn", "1d", 0.5, 0.5, 0.9237]], "relaxed_in": "r²SCAN", "starting_structure": "a guess, made by putting other elements into a known structure and scaling its cell"}, "ground_state": {"method": "r²SCAN", "program": "our DFT code", "energy_above_hull_meV_per_atom": 87, "magnetic_order": "none"}, "run_times": {"this_property": ["Our DFT code, r²SCAN single point with Bader charges (8 atoms, 432 k-points): 36 s on 4 vCPUs (AMD EPYC)."]}}